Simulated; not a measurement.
{"material": "I4/mmm Pa(101) on C2/c Bi₂Ti₄O₁₁(100)", "family": "metals on semiconductors and insulators", "design": {"substrate": "Bi2Ti4O11", "film": "Pa", "fit": 1}, "method": "One abrupt interface between two stoichiometric slabs in vacuum, at 0 K, with the film strained to the substrate. Indices are on the axes of each space group's standard setting. Each crystal was relaxed beforehand in r²SCAN+rVV10 in VASP. The learned potential PET-MAD ranked its faces and endings, and with D3 chose the arrangement, and but for magnetic metals and some other magnets set the film's thinning and inner displacements and each slab's far face, which DFT holds as they are. r²SCAN+rVV10 in our DFT code (PAW, 480 eV, dipole correction) relaxed up to 6 Å on each side of the interface, and the same atoms of each slab alone, for up to three pairs of endings. The values are those of the pair with the highest work of separation less the cost of its two cuts, which is the potential's less what the bare slabs gain in DFT. Band edges are those of the unstrained bulk crystals in HSE06, plus any spin–orbit shift from r²SCAN in VASP, lined up by the atoms' potentials in each slab's middle, and followed to the interface along any field there.", "check_against_measurements": {"summary": "The barriers were compared with published measurements on 249 pairs, whatever face was measured and with a pair's two barriers related by its measured gap, and were 0.45 eV off for electrons and 0.53 for holes (root mean square), with the largest misses on wide gaps. Their differences between two substrates under one metal beat predicting none, though for electrons only narrowly without the gaps of over 5 eV, but those between two metals on one substrate didn't: they were 0.44 eV off against 0.38, though 70% of those measured at 0.2 eV or more had the right sign. The works were compared with those of 62 pairs, mostly from liquid drops on ceramics or glass and then raised by 28% (the median by which the solid metals' calculated surface energies exceed their liquids' measured surface tensions), and were 0.76 J/m² too high on average, most of all on nitrides, SiC and diamond, and their differences were worse than predicting none (1.04 against 0.54 J/m²). The dipole is unchecked. Where two metals' barriers were calculated to differ by 0.65 eV or more, the measured difference was typically a third of that, so a ranking of metals is the calculation's, and may not hold in real contacts. The 25 electron barriers that were calculated at 0.6 eV or less, with 1.5 eV or more for holes, were 0.5 eV too low on average. About a fifth of the library was added after this comparison: most of its magnets, ordered alloys and semimetals, every crystal of over 24 atoms, and those with Pr, Nd or a noble gas. Eleven electron barriers with those metals, seven of them Cr's, were then 0.77 eV off, or 0.43 without Cr on BN, which was 2.2 eV too low. Three more were stopped unfinished.", "properties": {"electron barrier": {"bar": "missed, with an error in a change of substrate of 0.63 eV, against a bar of 0.40 and 1.31 for predicting no change", "least_change_taken_as_resolved": "0.65 eV"}, "hole barrier": {"bar": "missed, with an error in a change of substrate of 0.80 eV, against a bar of 0.40 and 1.71 for predicting no change", "least_change_taken_as_resolved": "0.8 eV"}}, "failed": {"a barrier's change between two metals on one substrate": "an error of 0.44 eV, against a bar of 0.40 and 0.38 for predicting no change", "work of separation": "an error in a change of 1.04 J/m², against a bar of 0.45 and 0.54 for predicting no change"}}, "known_limit": "Against measurements of liquid metals on crystals with a gap, this method's works of separation did worse than predicting no change. They are those of ideal, clean faces, and can be many times the measured ones, above all on diamond, SiC and nitrides. Our DFT code often warns that a k-mesh, which is shifted off Γ, lacks the crystal's symmetry. For 107 bulk crystals with that warning, the HSE06 gaps were within 0.1 eV of VASP's. Its effect on the slabs is untested.", "warnings": ["Only those faces of Bi₂Ti₄O₁₁ that have small cells were tried, so it may have one of lower energy.", "Nothing tests how far the two crystals would react in time, or whether this interface could be grown. Other faces, endings or oxygen contents can give very different values."], "caution": "Some of these results are doubtful; see the notes after them.", "substrate": {"formula": "Bi2Ti4O11", "space_group": "C2/c", "lattice_lengths_A": [14.6, 3.801, 14.941], "face": "(100)", "cells_in_the_ending": 1, "outer_planes_before_relaxing": "BiO, O at 0.8 Å, O at 1.3 Å, BiO at 2.1 Å (the cut goes through a plane of Bi₂O₂, and leaves it partly filled, with BiO)", "on_the_relaxed_bare_face": "each element's outermost atom lies at a depth of 0.0 Å for O, 0.1 Å for Bi and 2.5 Å for Ti", "hse06_gap_eV": 3.56, "r2scan_rvv10_gap_without_spin_orbit_coupling_eV": 2.52, "spin_orbit_coupling_included": true, "bare_ionisation_energy_eV": 6.96, "bare_electron_affinity_eV": 3.41}, "film": {"formula": "Pa", "space_group": "I4/mmm", "lattice_lengths_A": [3.911, 3.911, 3.18], "face": "(101)", "cells_in_the_ending": 1, "outer_planes_before_relaxing": "Pa, Pa at 2.5 Å", "note": "The lattice lengths are the unstrained crystal's, and the bare levels the strained film's.", "bare_work_function_eV": 3.56}, "fit": "6 cells of Pa(101) on 1 of Bi₂Ti₄O₁₁(100), with [010] along [010], in 56.8 Å² and 132 atoms; the film is strained by −1.2% and −2.8% in the plane and +3.1% along its normal", "values": {"electron_barrier_eV": 0.51, "hole_barrier_eV": 3.05, "work_of_separation_J_per_m2": 2.75, "shortest_distance_across_A": 2.18, "interface_dipole_eV": -0.35}, "standard_errors": {}, "definitions": {"electron_barrier_eV": "The substrate's conduction edge less the Fermi level.", "hole_barrier_eV": "The Fermi level less the substrate's valence edge.", "work_of_separation_J_per_m2": "The energy to part the interface into two relaxed slabs, with the film still strained.", "shortest_distance_across_A": "The shortest distance between an atom of the substrate and one of the film.", "interface_dipole_eV": "How far joining raises the film's levels against the substrate's, from where a common vacuum level puts them."}, "search": ["the learned potential PET-MAD, with D3's dispersion, relaxed 32 placings, and has a work of separation of 3.94 J/m² for this one", "Bi₂Ti₄O₁₁ ends, before relaxing and in one cell of its face, in BiO, O at 0.8 Å, O at 1.3 Å, BiO at 2.1 Å (the cut goes through a plane of Bi₂O₂, and leaves it partly filled, with BiO)"], "other_endings": [], "bonding": "shortest distance across 2.18 Å (Pa–O, the film's atom first); contacts within 1.17 times their covalent radii and 0.7 Å of both atoms' shortest: Pa–O 21.1 per nm² at 2.18–2.56 Å, Pa–Bi 1.8 per nm² at 2.97 Å", "structure": {"cell_A": [[3.801, 0.0, 0.0], [0.0, 14.941, 0.0], [0.0, 0.0, 50.4]], "symbols": "Bi O O O O Bi Ti Ti O O O O Ti Ti O O O O O O Ti Ti O O O O Ti Ti Bi Bi O O O O O O O O Bi Bi Ti Ti O O O O Ti Ti O O O O O O Ti Ti O O O O Ti Ti Bi Bi O O O O O O O O Bi Bi Ti Ti O O O O Ti Ti O O O O O O Ti Ti O O O O Ti Ti Bi O O O O Bi Pa Pa Pa Pa Pa Pa Pa Pa Pa Pa Pa Pa Pa Pa Pa Pa Pa Pa Pa Pa Pa Pa Pa Pa Pa Pa Pa Pa Pa Pa", "substrate_atoms": 102, "positions_from_the_learned_potential_A": [[2.53, 13.51, 7.59], [0.9, 12.09, 7.48], [0.99, 0.03, 8.27], [2.89, 9.57, 8.7], [2.82, 12.54, 9.45], [0.7, 11.03, 9.29], [2.82, 8.24, 9.96], [0.94, 0.49, 10.03], [2.86, 0.28, 10.19], [0.94, 7.75, 9.88], [2.84, 6.33, 10.78], [0.95, 13.8, 11.02], [2.84, 13.6, 11.35], [0.95, 6.22, 11.3], [2.84, 9.29, 11.38], [0.96, 2.05, 11.04], [2.93, 11.91, 12.08], [0.91, 4.56, 12.06], [0.94, 7.16, 12.8], [2.85, 14.48, 12.92], [0.95, 2.81, 12.66], [2.84, 10.31, 12.91], [0.96, 10.12, 13.26], [2.85, 2.56, 13.09], [0.94, 1.19, 14.1], [2.86, 8.66, 14.1], [0.98, 8.39, 14.2], [2.82, 0.92, 14.2], [0.69, 12.9, 14.66], [3.11, 5.43, 14.66], [0.98, 3.97, 14.75], [2.82, 11.44, 14.75], [0.9, 6.82, 15.43], [2.9, 14.29, 15.43], [1.0, 9.3, 16.0], [2.8, 1.83, 16.0], [0.92, 12.15, 16.68], [2.88, 4.68, 16.68], [1.21, 3.22, 16.77], [2.6, 10.69, 16.77], [0.92, 7.73, 17.22], [2.88, 0.26, 17.22], [0.96, 14.93, 17.33], [2.84, 7.46, 17.33], [0.94, 6.0, 18.2], [2.86, 13.47, 18.2], [0.95, 13.27, 18.57], [2.85, 5.8, 18.57], [0.95, 9.02, 18.58], [2.85, 1.55, 18.58], [1.04, 11.6, 19.36], [2.76, 4.13, 19.36], [2.85, 6.71, 20.13], [0.95, 14.18, 20.13], [2.85, 2.46, 20.15], [0.95, 9.93, 20.15], [2.86, 9.73, 20.51], [0.94, 2.26, 20.51], [2.84, 0.79, 21.38], [0.96, 8.26, 21.38], [2.88, 7.99, 21.49], [0.92, 0.52, 21.49], [2.6, 12.51, 21.95], [1.21, 5.04, 21.95], [2.88, 3.58, 22.04], [0.92, 11.05, 22.04], [2.8, 6.43, 22.72], [1.0, 13.9, 22.72], [2.9, 8.91, 23.29], [0.9, 1.44, 23.29], [2.82, 11.75, 23.97], [0.98, 4.28, 23.97], [3.11, 2.83, 24.06], [0.69, 10.3, 24.06], [2.82, 7.34, 24.51], [0.98, 14.81, 24.51], [2.88, 14.46, 24.66], [0.93, 7.07, 24.61], [2.84, 5.61, 25.5], [0.96, 13.01, 25.51], [2.83, 12.83, 25.78], [0.95, 5.39, 25.79], [2.84, 8.51, 25.98], [1.02, 1.04, 25.9], [2.88, 11.13, 26.57], [0.83, 3.72, 26.53], [0.94, 6.53, 27.35], [2.84, 13.57, 27.54], [0.93, 2.16, 27.45], [2.82, 9.55, 27.38], [0.93, 9.4, 27.9], [2.9, 1.43, 27.81], [0.95, 14.9, 29.37], [2.82, 8.23, 29.09], [0.92, 7.62, 28.7], [2.85, 14.77, 28.77], [2.86, 5.23, 29.58], [1.11, 2.86, 29.09], [0.89, 8.86, 31.08], [2.84, 13.72, 30.75], [0.85, 6.66, 32.48], [2.9, 2.38, 30.61], [0.52, 8.6, 42.92], [0.52, 6.22, 40.4], [0.54, 9.13, 37.83], [0.76, 7.05, 34.7], [0.89, 4.47, 32.39], [2.42, 11.09, 42.92], [2.42, 8.71, 40.4], [2.44, 11.62, 37.83], [2.74, 9.09, 35.4], [2.77, 7.74, 31.46], [0.52, 13.58, 42.92], [0.52, 11.2, 40.4], [0.54, 14.11, 37.83], [0.68, 12.0, 35.07], [0.81, 10.22, 32.94], [2.42, 1.13, 42.92], [2.42, 13.69, 40.4], [2.44, 1.66, 37.83], [2.59, 14.06, 34.81], [2.7, 11.88, 31.91], [0.52, 3.62, 42.92], [0.52, 1.24, 40.4], [0.54, 4.15, 37.83], [0.43, 1.71, 35.6], [0.82, 14.78, 31.7], [2.42, 6.11, 42.92], [2.42, 3.73, 40.4], [2.44, 6.64, 37.83], [2.71, 4.44, 35.34], [1.91, 1.99, 33.39]], "relaxed_positions_A": [[2.53, 13.51, 7.59], [0.9, 12.09, 7.48], [0.99, 0.03, 8.27], [2.89, 9.57, 8.7], [2.82, 12.54, 9.45], [0.7, 11.03, 9.29], [2.82, 8.24, 9.96], [0.94, 0.49, 10.03], [2.86, 0.28, 10.19], [0.94, 7.75, 9.88], [2.84, 6.33, 10.78], [0.95, 13.8, 11.02], [2.84, 13.6, 11.35], [0.95, 6.22, 11.3], [2.84, 9.29, 11.38], [0.96, 2.05, 11.04], [2.93, 11.91, 12.08], [0.91, 4.56, 12.06], [0.94, 7.16, 12.8], [2.85, 14.48, 12.92], [0.95, 2.81, 12.66], [2.84, 10.31, 12.91], [0.96, 10.12, 13.26], [2.85, 2.56, 13.09], [0.94, 1.19, 14.1], [2.86, 8.66, 14.1], [0.98, 8.39, 14.2], [2.82, 0.92, 14.2], [0.69, 12.9, 14.66], [3.11, 5.43, 14.66], [0.98, 3.97, 14.75], [2.82, 11.44, 14.75], [0.9, 6.82, 15.43], [2.9, 14.29, 15.43], [1.0, 9.3, 16.0], [2.8, 1.83, 16.0], [0.92, 12.15, 16.68], [2.88, 4.68, 16.68], [1.21, 3.22, 16.77], [2.6, 10.69, 16.77], [0.92, 7.73, 17.22], [2.88, 0.26, 17.22], [0.96, 14.93, 17.33], [2.84, 7.46, 17.33], [0.94, 6.0, 18.2], [2.86, 13.47, 18.2], [0.95, 13.27, 18.57], [2.85, 5.8, 18.57], [0.95, 9.02, 18.58], [2.85, 1.55, 18.58], [1.04, 11.6, 19.36], [2.76, 4.13, 19.36], [2.85, 6.71, 20.13], [0.95, 14.18, 20.13], [2.85, 2.46, 20.15], [0.95, 9.93, 20.15], [2.86, 9.73, 20.51], [0.94, 2.26, 20.51], [2.84, 0.79, 21.38], [0.96, 8.26, 21.38], [2.88, 7.99, 21.49], [0.92, 0.52, 21.49], [2.6, 12.51, 21.95], [1.21, 5.04, 21.95], [2.88, 3.58, 22.04], [0.92, 11.05, 22.04], [2.8, 6.43, 22.72], [1.0, 13.9, 22.72], [2.9, 8.91, 23.29], [0.9, 1.44, 23.29], [2.82, 11.75, 23.97], [0.98, 4.28, 23.97], [3.11, 2.83, 24.06], [0.69, 10.3, 24.06], [2.82, 7.34, 24.51], [0.98, 14.81, 24.51], [2.88, 14.45, 24.64], [0.92, 7.06, 24.6], [2.82, 5.63, 25.53], [0.96, 13.03, 25.53], [2.85, 12.83, 25.83], [0.93, 5.43, 25.86], [2.82, 8.51, 25.96], [1.04, 1.07, 25.84], [2.87, 11.12, 26.53], [0.79, 3.73, 26.51], [0.92, 6.54, 27.4], [2.87, 13.57, 27.57], [0.94, 2.16, 27.43], [2.81, 9.54, 27.39], [0.91, 9.47, 27.88], [2.93, 1.42, 27.79], [0.99, 14.94, 29.35], [2.8, 8.3, 29.06], [0.9, 7.69, 28.75], [2.88, 14.79, 28.8], [2.84, 5.37, 29.64], [1.15, 2.9, 29.01], [0.86, 8.74, 31.0], [2.9, 13.86, 30.79], [0.83, 6.65, 32.54], [2.96, 2.5, 30.52], [0.67, 8.39, 42.75], [0.67, 6.02, 40.23], [0.69, 8.93, 37.66], [0.78, 7.12, 34.86], [0.89, 4.47, 32.49], [2.57, 10.88, 42.75], [2.58, 8.51, 40.23], [2.59, 11.42, 37.66], [2.59, 9.36, 35.21], [2.75, 7.74, 31.56], [0.67, 13.37, 42.75], [0.67, 11.0, 40.23], [0.69, 13.91, 37.66], [0.63, 12.04, 35.02], [0.81, 10.28, 32.83], [2.57, 0.92, 42.75], [2.58, 13.49, 40.23], [2.59, 1.46, 37.66], [2.59, 14.27, 34.98], [2.68, 12.1, 32.08], [0.67, 3.41, 42.75], [0.67, 1.04, 40.23], [0.69, 3.95, 37.66], [0.52, 1.91, 35.44], [0.86, 14.98, 31.71], [2.57, 5.9, 42.75], [2.58, 3.53, 40.23], [2.59, 6.44, 37.66], [2.43, 4.5, 35.29], [2.07, 2.03, 33.31]], "largest_force_eV_per_A": 0.774}, "notes_on_the_results": {"warnings": ["Bi₂Ti₄O₁₁'s bare levels, and so the dipole, are those of its partly filled plane, and may be far from a real surface's. So may the line-up, where the crystals hardly bond.", "The joined cell has rearranged, moving an atom of O in Bi₂Ti₄O₁₁ by 3.5 Å, and another search could end elsewhere.", "The crystals have begun to react or mix, and the values include that. These atoms have lost at least half of their shortest bonds to their own crystal, and are bonded to the other: 1 Bi of Bi₂Ti₄O₁₁ (from O to Pa) and 3 O of Bi₂Ti₄O₁₁ (from Bi to Pa).", "Relaxation hadn't settled in the joined cell (0.77 eV/Å)."]}, "run_times": ["structure search with the learned potential PET-MAD and D3 (132 atoms): 511 s on 16 vCPUs (AMD EPYC).", "r²SCAN+rVV10 potentials and edges of a bulk crystal in our DFT code (34 atoms): 15 s on 16 vCPUs (AMD EPYC).", "HSE06 band edges of a bulk crystal in our DFT code (34 atoms): 14 s on 60 vCPUs (AMD EPYC).", "r²SCAN+rVV10 relaxation of a slab in our DFT code, 4 runs (30 to 132 atoms): 432 to 9,489 s each on 16 vCPUs (AMD EPYC, Intel Xeon).", "r²SCAN+rVV10 single point of a slab in our DFT code, 2 runs (30 to 132 atoms): 255 to 6,902 s each on 16 vCPUs (Intel Xeon).", "r²SCAN+rVV10 relaxation of a slab in our DFT code (102 atoms): 127 s on 16 vCPUs (Intel Xeon).", "r²SCAN+rVV10 single point of a slab in our DFT code (102 atoms): 114 s on 16 vCPUs (Intel Xeon)."]}